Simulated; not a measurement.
{"formula": "Fr3PtH5", "space_group": "P4/mbm", "property": "Bader charges", "method": {"name": "r²SCAN+rVV10, with Bader's analysis of the density", "program": "our DFT code", "known_error": "In our tests on over 100 crystals, our DFT code's and VASP's mean charges of an element differed by 0.01 e in the median, and by about 0.3 e at most, in perchlorates, where our DFT code's match a calculation with all the electrons."}, "notes": ["Sites are numbered by element in the order of the structure's list, and are given only where an element's atoms differ by 0.05 e or more.", "A Bader charge is not an oxidation state: in a salt it's usually smaller, and in an alloy it also counts how the atoms share the space.", "Our own script averages the atoms' charges, and gives any maximum of the density on a bond between two like atoms of a non-metal or metalloid to those atoms.", "The values leave out spin–orbit coupling.", "The remaining notes are on the crystal's structure and ground state.", "Nearly all the compounds of Fr from which the hull is built are copies of like elements' compounds, so a missing competing phase is likelier than usual.", "The gap in r²SCAN+rVV10 is typically 20 to 30% too narrow, by our tests."], "values": {"mean_charges_e": {"Fr": 0.79, "Pt": -0.22, "H": -0.43}, "charges_of_unlike_sites_e": {"H1": -0.74, "H2": -0.35}, "mean_basin_volumes_Å3": {"Fr": 41.3, "Pt": 30.6, "H": 11.0}}, "structure": {"cell": {"a": 8.164, "c": 6.287}, "sites": [["Fr", "2a", 0, 0, 0], ["Fr", "4h", 0.1843, 0.6843, 0.5], ["Pt", "2d", 0, 0.5, 0], ["H", "2b", 0, 0, 0.5], ["H", "8k", 0.3973, 0.8973, 0.1824]], "relaxed_in": "r²SCAN+rVV10", "starting_structure": "a guess, made by putting other elements into another crystal's structure, with its cell estimated from like compounds, by learned potentials and a fit to DFT's volumes"}, "ground_state": {"method": "r²SCAN+rVV10", "program": "our DFT code", "energy_above_hull_meV_per_atom": 0, "magnetic_order": "none"}, "run_times": {"this_property": ["Our DFT code, r²SCAN+rVV10 single point with Bader charges (18 atoms, 96 k-points): 69 s on 4 vCPUs (Intel Xeon)."]}}